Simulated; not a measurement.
{"series": "Adsorption of SiCl4 on NHx-ended silicon nitride, beyond DFT", "what_changes": "its form and face", "about": "These values are gathered from the members' own records, and the series may have further members that aren't given here. A pair of members is compared in the methods that have both. The methods disagree on it if two put it in opposite orders, each by more than any stated margin, and it's otherwise too close to tell if one is within that margin. Signs are counted likewise. A percentage is null where the mean size is within the margin. Agreement between methods doesn't show that they're right.", "quantities": [{"quantity": "adsorption energy, in eV", "methods_and_checks": ["Plane-wave PAW DFT, with one adsorbate in a periodic slab's cell. A learned potential proposed the poses, r²SCAN+rVV10 relaxed the best, and the other functionals took its lowest structure, which they relaxed again on metals and left as it was elsewhere, so another form may be lower in them. Each value is for the lowest structure found in which the adsorbate stays whole, counted from the clean slab and the free adsorbate, and is negative for binding. A member that reacted in every start, or in effect in its lowest structure, is missing. Reactions weren't searched for and no barrier was calculated, so a member with no remark on a lower product may be only metastable too. Members can also differ in their cell, as each one's coverage shows, and unlike surfaces in their slab's thickness and in how fully they're ended. The methods beyond DFT are single points on r²SCAN+rVV10's structures. The RPA takes the whole slab and PBEsol's orbitals, and rSE adds renormalised single excitations. A CCSD(T)-corrected value is RPA+rSE's on the slab, or failing that r²SCAN+rVV10's, plus CCSD(T)'s difference from it on a capped cluster."], "members": [{"member": "β-Si₃N₄(0001) with 6.0 NH₂ and 6.0 NH per nm²", "note": "0.7 per nm²; Si bonded to the surface's N at 1.72 Å, hydrogen-bonded, with 1 N–H bond of the slab opened; in r²SCAN+rVV10 its class is unchecked against measurements; in CCSD(T) its class is unchecked against measurements", "CCSD(T)-corrected": -0.48, "RPA+rSE": -0.53, "RPA": -0.31, "r²SCAN+rVV10": -0.6, "rev-vdW-DF2": -0.52, "RPBE-D3": -0.49, "HSE06-D3": -0.82, "ωB97M-V": -0.63}, {"member": "β-Si₃N₄(10-10) with 4.5 NH₂ and 4.5 NH per nm²", "note": "0.8 per nm²; Si bonded to the surface's N at 1.93 Å; in r²SCAN+rVV10 its class is unchecked against measurements; in CCSD(T) its class is unchecked against measurements; a value beyond DFT has a doubt", "CCSD(T)-corrected": -0.73, "RPA+rSE": -0.77, "RPA": -0.62, "r²SCAN+rVV10": -0.84, "rev-vdW-DF2": -0.74, "RPBE-D3": -0.67, "HSE06-D3": -1.04, "ωB97M-V": -0.94}, {"member": "amorphous Si₃N₄ with 4.3 NH₂ and 4.3 NH per nm²", "note": "0.9 per nm²; Si bonded to the surface's N at 1.70 Å, hydrogen-bonded, with 1 N–H bond of the slab opened; counted from a metastable form of the clean slab; in r²SCAN+rVV10 its class is unchecked against measurements; in RPA+rSE its class is unchecked against measurements", "RPA+rSE": -1.01, "RPA": -0.79, "r²SCAN+rVV10": -1.07, "rev-vdW-DF2": -1.02, "RPBE-D3": -0.95, "HSE06-D3": -1.34, "ωB97M-V": -1.14}], "agreement": {"margin": 0.05, "all methods": {"on_each_member's_sign": {"agree": 3, "disagree": 0}, "on_each_pair's_order": {"agree": 3, "disagree": 0}}, "RPA against RPA+rSE": {"on_each_member's_sign": {"agree": 3, "disagree": 0}, "on_each_pair's_order": {"agree": 3, "disagree": 0}, "mean_difference": 0.197, "mean_absolute_difference_as_percent_of_the_mean_size": 25.5, "mean_absolute_difference_in_changes_between_members_as_percent_of_their_mean_size": 14.6}, "r²SCAN+rVV10 against RPA+rSE": {"on_each_member's_sign": {"agree": 3, "disagree": 0}, "on_each_pair's_order": {"agree": 3, "disagree": 0}, "mean_difference": -0.0667, "mean_absolute_difference_as_percent_of_the_mean_size": 8.7, "mean_absolute_difference_in_changes_between_members_as_percent_of_their_mean_size": 2.1}, "rev-vdW-DF2 against RPA+rSE": {"on_each_member's_sign": {"agree": 3, "disagree": 0}, "on_each_pair's_order": {"agree": 3, "disagree": 0}, "mean_difference": 0.01, "mean_absolute_difference_as_percent_of_the_mean_size": 2.2, "mean_absolute_difference_in_changes_between_members_as_percent_of_their_mean_size": 8.3}, "RPBE-D3 against RPA+rSE": {"on_each_member's_sign": {"agree": 3, "disagree": 0}, "on_each_pair's_order": {"agree": 3, "disagree": 0}, "mean_difference": 0.0667, "mean_absolute_difference_as_percent_of_the_mean_size": 8.7, "mean_absolute_difference_in_changes_between_members_as_percent_of_their_mean_size": 12.5}, "HSE06-D3 against RPA+rSE": {"on_each_member's_sign": {"agree": 3, "disagree": 0}, "on_each_pair's_order": {"agree": 3, "disagree": 0}, "mean_difference": -0.297, "mean_absolute_difference_as_percent_of_the_mean_size": 38.5, "mean_absolute_difference_in_changes_between_members_as_percent_of_their_mean_size": 12.5}, "ωB97M-V against RPA+rSE": {"on_each_member's_sign": {"agree": 3, "disagree": 0}, "on_each_pair's_order": {"agree": 3, "disagree": 0}, "mean_difference": -0.133, "mean_absolute_difference_as_percent_of_the_mean_size": 17.3, "mean_absolute_difference_in_changes_between_members_as_percent_of_their_mean_size": 14.6}, "CCSD(T)-corrected against RPA+rSE": {"on_each_member's_sign": {"agree": 2, "disagree": 0}, "on_each_pair's_order": {"agree": 1, "disagree": 0}, "mean_difference": 0.045, "mean_absolute_difference_as_percent_of_the_mean_size": 6.9, "mean_absolute_difference_in_changes_between_members_as_percent_of_their_mean_size": 4.2}}}]}